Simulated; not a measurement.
{"material": "P4₂/mnm SnO₂(100) on P-4m2 InGaP₂(100) [zincblende (110)]", "family": "junctions of semiconductors and insulators", "design": {"substrate": "InGaP2", "film": "SnO2", "fit": 1}, "method": "One abrupt interface between two stoichiometric slabs in vacuum, at 0 K, with the film strained to the substrate. Indices are on the axes of each space group's standard setting. Each crystal was relaxed beforehand in r²SCAN+rVV10 in VASP. The learned potential PET-MAD ranked its faces and endings, and with D3 chose the arrangement, and but for magnetic metals and some other magnets set the film's thinning and inner displacements and each slab's far face, which DFT holds as they are. r²SCAN+rVV10 in our DFT code (PAW, 480 eV, dipole correction) relaxed up to 6 Å on each side of the interface, and the same atoms of each slab alone, for up to three pairs of endings. The values are those of the pair with the highest work of separation less the cost of its two cuts, which is the potential's less what the bare slabs gain in DFT. Band edges are those of the unstrained bulk crystals in HSE06, plus any spin–orbit shift from r²SCAN in VASP, lined up by the atoms' potentials in each slab's middle, and followed to the interface along any field there.", "check_against_measurements": {"summary": "The valence offsets were compared with published measurements on 103 pairs, whatever face was measured, and the conduction offsets on 40, many of them derived from measured gaps. They were 0.91 and 0.93 eV off (root mean square). Half of the valence offsets were within 0.38 eV, but 19 missed by over 1 eV, and the worst by 3.9 eV. Sorted afterwards, those with a face that is said to be made neutral by a partly filled plane, or with a warning of a field, did no better than predicting no change, and those with a gap of over 6 eV were about 1.2 eV off. The work and the dipole are unchecked. About a fifth of the library was added after this comparison: most of its magnets, ordered alloys and semimetals, every crystal of over 24 atoms, and those with Pr, Nd or a noble gas.", "properties": {"valence offset": {"bar": "missed, with a mean error in a change of 0.92 eV, against a bar of 0.35 and 1.76 for predicting no change", "least_change_taken_as_resolved": "0.95 eV"}, "conduction offset": {"bar": "missed, with a mean error in a change of 0.70 eV, against a bar of 0.35 and 1.42 for predicting no change", "least_change_taken_as_resolved": "0.95 eV"}}}, "warnings": ["Under this face, InGaP₂'s ordered cell has planes with unlike shares of In and Ga, where a random alloy's are alike. So its bare levels and the values belong to this ordering and ending, and needn't be the alloy's.", "InGaP₂ is a small ordered cell, which stands for a crystal whose mixed atoms are usually disordered. Its gap and band edges may differ from a random one's by a few tenths of an eV.", "Nothing tests how far the two crystals would react in time, or whether this interface could be grown. Other faces, endings or oxygen contents can give very different values."], "caution": "Some of these results are doubtful; see the notes after them.", "substrate": {"formula": "InGaP2", "space_group": "P-4m2", "lattice_lengths_A": [3.985, 3.985, 5.709], "face": "(100)", "cells_in_the_ending": 1, "outer_planes_before_relaxing": "GaP, InP at 2.0 Å", "on_the_relaxed_bare_face": "each element's outermost atom lies at a depth of 0.0 Å for P, 0.7 Å for Ga and 2.1 Å for In", "hse06_gap_eV": 1.78, "r2scan_rvv10_gap_without_spin_orbit_coupling_eV": 1.39, "spin_orbit_coupling_included": true, "bare_ionisation_energy_eV": 5.76, "bare_electron_affinity_eV": 3.98}, "film": {"formula": "SnO2", "space_group": "P4_2/mnm", "lattice_lengths_A": [4.752, 4.752, 3.205], "face": "(100)", "cells_in_the_ending": 1, "outer_planes_before_relaxing": "O, Sn at 0.9 Å, O at 1.8 Å, O at 2.4 Å", "on_the_relaxed_bare_face": "each element's outermost atom lies at a depth of 0.0 Å for O and 1.0 Å for Sn", "note": "The lattice lengths are the unstrained crystal's, and the bare levels the strained film's.", "hse06_gap_eV": 2.85, "r2scan_rvv10_gap_without_spin_orbit_coupling_eV": 1.75, "spin_orbit_coupling_included": true, "bare_ionisation_energy_eV": 9.14, "bare_electron_affinity_eV": 6.29}, "fit": "3 cells of SnO₂(100) on 2 of InGaP₂(100), with [01-1] along [001], in 45.5 Å² and 120 atoms; the film is strained by +2.1% and −2.4% in the plane and +0.5% along its normal", "values": {"valence_offset_eV": -3.02, "conduction_offset_eV": -1.95, "work_of_separation_J_per_m2": 1.17, "shortest_distance_across_A": 1.67, "interface_dipole_eV": 0.36, "alignment": "a broken gap (type III), with the lower conduction edge in SnO₂ and the higher valence edge in InGaP₂"}, "standard_errors": {"valence_offset_eV": 0.2, "conduction_offset_eV": 0.2, "interface_dipole_eV": 0.2}, "definitions": {"valence_offset_eV": "The film's valence edge less the substrate's.", "conduction_offset_eV": "The film's conduction edge less the substrate's.", "work_of_separation_J_per_m2": "The energy to part the interface into two relaxed slabs, with the film still strained.", "shortest_distance_across_A": "The shortest distance between an atom of the substrate and one of the film.", "interface_dipole_eV": "How far joining raises the film's levels against the substrate's, from where a common vacuum level puts them.", "standard_errors": "Rough allowances for tied endings, a field in a slab, charge in r²SCAN's bands or a semimetal's gap on the k-mesh. They aren't statistical, and leave out the method's own error."}, "search": ["the learned potential PET-MAD, with D3's dispersion, relaxed 32 placings of 2 pairs of endings, and has a work of separation of 1.18 J/m² for this one", "InGaP₂ ends, before relaxing and in one cell of its face, in GaP, InP at 2.0 Å", "SnO₂ ends, before relaxing and in one cell of its face, in O, Sn at 0.9 Å, O at 1.8 Å, O at 2.4 Å", "InGaP₂'s indices are on its ordered cell's axes, and its (100) is the (110) face of its parent zincblende"], "other_endings": ["in the same DFT with InGaP₂ ending in InP, GaP at 2.0 Å, which ranks 0.06 J/m² behind: valence offset −2.83 eV, conduction offset −1.76 eV, dipole +0.89 eV and work of separation 1.11 J/m², with a bare ionisation energy of 5.42 eV for InGaP₂ and O–P nearest across (its joined cell's furthest atom, of O, moved 1.03 Å; less sure, for charge in r²SCAN's own bands)"], "bonding": "shortest distance across 1.67 Å (O–P, the film's atom first); contacts within 1.17 times their covalent radii and 0.7 Å of both atoms' shortest: O–P 2.2 per nm² at 1.67 Å, O–Ga 4.4 per nm² at 1.92–1.95 Å", "structure": {"cell_A": [[0.0, 5.709, 0.0], [-7.969, 0.0, 0.0], [0.0, 0.0, 56.0]], "symbols": "In P Ga P In P Ga P In P Ga P In P Ga P In P Ga P In P Ga P In P Ga P In P Ga P In P Ga P In P Ga P In P Ga P In P Ga P O Sn O O Sn O O Sn O O Sn O O Sn O O Sn O O Sn O O Sn O O Sn O O Sn O O Sn O O Sn O O Sn O O Sn O O Sn O O Sn O O Sn O O Sn O O Sn O O Sn O O Sn O O Sn O O Sn O O Sn O", "substrate_atoms": 48, "positions_from_the_learned_potential_A": [[-3.99, 5.31, 7.33], [-2.0, 3.95, 6.77], [-1.99, 2.84, 8.88], [-3.98, 1.53, 8.9], [-3.98, 5.7, 10.94], [-1.99, 4.13, 10.9], [-1.99, 2.85, 12.91], [-3.98, 1.55, 12.91], [-3.98, 0.0, 14.9], [-1.99, 4.16, 14.9], [-1.99, 2.85, 16.89], [-3.98, 1.55, 16.89], [-3.98, 0.0, 18.88], [-1.99, 4.16, 18.88], [-1.99, 2.85, 20.88], [-3.98, 1.55, 20.88], [-3.98, 0.0, 22.87], [-1.99, 4.16, 22.87], [-2.0, 2.85, 24.86], [-3.97, 1.51, 24.91], [-3.93, 5.67, 26.97], [-1.96, 4.1, 26.86], [-1.64, 2.82, 28.88], [-3.98, 1.77, 28.81], [-0.01, 5.31, 7.33], [-5.98, 3.95, 6.77], [-5.98, 2.84, 8.88], [-7.97, 1.53, 8.9], [-7.97, 5.7, 10.94], [-5.98, 4.13, 10.9], [-5.98, 2.85, 12.91], [0.0, 1.55, 12.91], [0.0, 0.0, 14.9], [-5.98, 4.16, 14.9], [-5.98, 2.85, 16.89], [0.0, 1.55, 16.89], [0.0, 0.0, 18.88], [-5.98, 4.16, 18.88], [-5.98, 2.85, 20.88], [0.0, 1.55, 20.88], [0.0, 0.0, 22.87], [-5.98, 4.16, 22.87], [-5.95, 2.84, 24.83], [-0.0, 1.57, 24.83], [-0.06, 0.04, 26.85], [-6.01, 4.26, 26.71], [-6.14, 2.77, 28.48], [-7.84, 1.28, 28.98], [-3.99, 3.71, 49.23], [-4.98, 5.15, 48.22], [-3.02, 5.1, 47.36], [-5.72, 4.08, 46.67], [-4.94, 2.35, 45.8], [-4.14, 0.65, 44.9], [-4.14, 3.51, 44.32], [-4.95, 5.2, 43.42], [-3.1, 4.99, 42.49], [-5.76, 4.04, 41.95], [-4.95, 2.35, 41.03], [-4.14, 0.66, 40.11], [-4.14, 3.51, 39.56], [-4.95, 5.2, 38.64], [-3.1, 4.99, 37.72], [-5.76, 4.04, 37.17], [-4.95, 2.35, 36.25], [-4.11, 0.7, 35.3], [-4.11, 3.53, 34.78], [-4.92, 5.22, 33.91], [-3.17, 4.95, 32.81], [-5.92, 3.98, 32.66], [-4.97, 2.49, 31.7], [-4.52, 1.13, 30.23], [-6.65, 5.61, 49.23], [-7.63, 1.35, 48.22], [-5.68, 1.29, 47.36], [-0.4, 0.28, 46.67], [-7.6, 4.26, 45.8], [-6.8, 2.55, 44.9], [-6.8, 5.41, 44.32], [-7.6, 1.4, 43.42], [-5.76, 1.18, 42.49], [-0.44, 0.23, 41.95], [-7.6, 4.25, 41.03], [-6.79, 2.56, 40.11], [-6.79, 5.42, 39.56], [-7.6, 1.4, 38.64], [-5.76, 1.18, 37.72], [-0.44, 0.23, 37.17], [-7.6, 4.25, 36.25], [-6.79, 2.57, 35.29], [-6.76, 5.46, 34.83], [-7.64, 1.34, 33.89], [-5.83, 1.11, 32.86], [-0.41, 0.1, 32.37], [-7.62, 4.19, 31.48], [-6.09, 3.51, 30.26], [-1.34, 1.81, 49.23], [-2.32, 3.25, 48.22], [-0.36, 3.19, 47.36], [-3.06, 2.18, 46.67], [-2.28, 0.45, 45.8], [-1.49, 4.46, 44.9], [-1.49, 1.61, 44.32], [-2.29, 3.3, 43.42], [-0.44, 3.09, 42.49], [-3.1, 2.14, 41.95], [-2.29, 0.45, 41.03], [-1.48, 4.46, 40.11], [-1.48, 1.61, 39.56], [-2.29, 3.3, 38.64], [-0.44, 3.09, 37.72], [-3.1, 2.14, 37.17], [-2.29, 0.45, 36.25], [-1.45, 4.5, 35.25], [-1.51, 1.61, 34.75], [-2.29, 3.32, 33.83], [-0.47, 2.93, 32.83], [-3.13, 2.19, 32.35], [-2.23, 0.39, 31.24], [-1.23, 4.04, 30.27]], "relaxed_positions_A": [[-3.99, 5.31, 7.33], [-2.0, 3.95, 6.77], [-1.99, 2.84, 8.88], [-3.98, 1.53, 8.9], [-3.98, 5.7, 10.94], [-1.99, 4.13, 10.9], [-1.99, 2.85, 12.91], [-3.98, 1.55, 12.91], [-3.98, 0.0, 14.9], [-1.99, 4.16, 14.9], [-1.99, 2.85, 16.89], [-3.98, 1.55, 16.89], [-3.98, 0.0, 18.88], [-1.99, 4.16, 18.88], [-1.99, 2.85, 20.88], [-3.98, 1.55, 20.88], [-3.98, 0.0, 22.87], [-1.99, 4.16, 22.87], [-2.0, 2.85, 24.85], [-3.97, 1.52, 24.91], [-3.93, 5.69, 26.96], [-1.97, 4.1, 26.87], [-1.67, 2.84, 28.89], [-3.98, 1.76, 28.82], [-0.01, 5.31, 7.33], [-5.98, 3.95, 6.77], [-5.98, 2.84, 8.88], [-7.97, 1.53, 8.9], [-7.97, 5.7, 10.94], [-5.98, 4.13, 10.9], [-5.98, 2.85, 12.91], [0.0, 1.55, 12.91], [0.0, 0.0, 14.9], [-5.98, 4.16, 14.9], [-5.98, 2.85, 16.89], [0.0, 1.55, 16.89], [0.0, 0.0, 18.88], [-5.98, 4.16, 18.88], [-5.98, 2.85, 20.88], [0.0, 1.55, 20.88], [0.0, 0.0, 22.87], [-5.98, 4.16, 22.87], [-5.96, 2.85, 24.83], [-0.0, 1.57, 24.85], [-0.07, 0.04, 26.86], [-6.01, 4.26, 26.73], [-6.13, 2.75, 28.47], [-7.86, 1.29, 29.02], [-3.99, 3.7, 49.23], [-4.98, 5.15, 48.22], [-3.02, 5.09, 47.36], [-5.72, 4.08, 46.67], [-4.94, 2.35, 45.8], [-4.14, 0.64, 44.9], [-4.14, 3.5, 44.32], [-4.94, 5.2, 43.42], [-3.1, 4.98, 42.49], [-5.76, 4.03, 41.95], [-4.95, 2.34, 41.03], [-4.14, 0.65, 40.11], [-4.13, 3.51, 39.56], [-4.94, 5.2, 38.64], [-3.1, 4.98, 37.72], [-5.76, 4.03, 37.17], [-4.95, 2.34, 36.25], [-4.12, 0.68, 35.33], [-4.11, 3.52, 34.81], [-4.92, 5.21, 33.91], [-3.15, 4.98, 32.87], [-5.89, 3.97, 32.67], [-4.96, 2.47, 31.68], [-4.51, 1.09, 30.26], [-6.65, 5.61, 49.23], [-7.63, 1.34, 48.22], [-5.68, 1.28, 47.36], [-0.4, 0.27, 46.67], [-7.6, 4.25, 45.8], [-6.8, 2.55, 44.9], [-6.8, 5.41, 44.32], [-7.6, 1.39, 43.42], [-5.76, 1.18, 42.49], [-0.44, 0.23, 41.95], [-7.6, 4.25, 41.03], [-6.79, 2.55, 40.11], [-6.79, 5.41, 39.56], [-7.6, 1.39, 38.64], [-5.76, 1.18, 37.72], [-0.44, 0.23, 37.17], [-7.6, 4.25, 36.25], [-6.8, 2.55, 35.31], [-6.76, 5.45, 34.85], [-7.64, 1.33, 33.88], [-5.81, 1.12, 32.89], [-0.4, 0.11, 32.37], [-7.6, 4.2, 31.48], [-6.1, 3.51, 30.27], [-1.34, 1.8, 49.23], [-2.32, 3.24, 48.22], [-0.36, 3.19, 47.36], [-3.06, 2.17, 46.67], [-2.28, 0.44, 45.8], [-1.49, 4.45, 44.9], [-1.49, 1.6, 44.32], [-2.29, 3.29, 43.42], [-0.44, 3.08, 42.49], [-3.1, 2.13, 41.95], [-2.29, 0.44, 41.03], [-1.48, 4.46, 40.11], [-1.48, 1.6, 39.56], [-2.29, 3.29, 38.64], [-0.44, 3.08, 37.72], [-3.1, 2.13, 37.17], [-2.29, 0.44, 36.25], [-1.46, 4.48, 35.28], [-1.51, 1.6, 34.76], [-2.29, 3.31, 33.82], [-0.45, 2.96, 32.86], [-3.12, 2.21, 32.33], [-2.26, 0.33, 31.22], [-1.25, 4.05, 30.31]], "largest_force_eV_per_A": 0.031}, "notes_on_the_results": {"warnings": ["In r²SCAN's narrower gaps the two crystals' bands overlap, so charge that passes between them may make the offsets too small.", "The joined cell has rearranged, moving an atom of O in SnO₂ by 1.2 Å, and another search could end elsewhere."]}, "run_times": ["structure search with the learned potential PET-MAD and D3 (120 atoms): 338 s on 16 vCPUs (AMD EPYC).", "r²SCAN+rVV10 potentials and edges of a bulk crystal in our DFT code, 2 runs (4 to 6 atoms): 5 to 6 s each on 16 vCPUs (AMD EPYC, Intel Xeon).", "HSE06 band edges of a bulk crystal in our DFT code, 2 runs (4 to 6 atoms): 5 to 8 s each on 16 vCPUs (AMD EPYC).", "r²SCAN+rVV10 relaxation of a slab in our DFT code, 5 runs (48 to 120 atoms): 40 to 275 s each on 16 vCPUs (AMD EPYC).", "r²SCAN+rVV10 single point of a slab in our DFT code, 5 runs (48 to 120 atoms): 25 to 193 s each on 16 vCPUs (AMD EPYC, Intel Xeon)."]}